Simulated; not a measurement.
{"formula": "K3PdIn3O8", "space_group": "R-3m", "property": "Bader charges", "method": {"name": "r²SCAN, with Bader's analysis of the density", "program": "our DFT code", "known_error": "In our tests on over 100 crystals, our DFT code's and VASP's mean charges of an element differed by 0.01 e in the median, and by about 0.3 e at most, in perchlorates, where our DFT code's match a calculation with all the electrons."}, "notes": ["Sites are numbered by element in the order of the structure's list, and are given only where an element's atoms differ by 0.05 e or more.", "A Bader charge is not an oxidation state: in a salt it's usually smaller, and in an alloy it also counts how the atoms share the space.", "Our own script averages the atoms' charges, and gives any maximum of the density on a bond between two like atoms of a non-metal or metalloid to those atoms.", "The remaining notes are on the crystal's structure and ground state.", "The gap of an oxide of Zn, Cd, In or tetravalent Sn in r²SCAN is often half the real one."], "values": {"mean_charges_e": {"K": 0.84, "Pd": 1.42, "In": 1.89, "O": -1.2}, "charges_of_unlike_sites_e": {"O1": -1.33, "O2": -1.16}, "mean_basin_volumes_Å3": {"K": 18.1, "Pd": 11.5, "In": 12.4, "O": 14.4}}, "structure": {"cell": {"a": 6.479, "c": 18.48}, "sites": [["K", "9d", 0.5, 0, 0.5], ["Pd", "3a", 0, 0, 0], ["In", "9e", 0.5, 0, 0], ["O", "6c", 0, 0, 0.2725], ["O", "18h", 0.1555, 0.8445, 0.0579]], "relaxed_in": "r²SCAN", "starting_structure": "a guess, made by putting other elements into another crystal's structure, and relaxing or resizing it with learned potentials"}, "ground_state": {"method": "r²SCAN", "program": "our DFT code", "energy_above_hull_meV_per_atom": 0, "magnetic_order": "none"}, "notes_on_the_results": {"notes": ["The basins leave out 2% of the cell, where the density is under 0.001 electrons per bohr³."]}, "run_times": {"this_property": ["Our DFT code, r²SCAN single point with Bader charges (15 atoms, 200 k-points): 28 s on 4 vCPUs (Intel Xeon)."]}}